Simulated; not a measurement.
{"material": "P2₁/c Ca₃WO₆(10-1) on F-43m CdS(110)", "family": "junctions of semiconductors and insulators", "design": {"substrate": "CdS F-43m", "film": "Ca3WO6", "fit": 1}, "method": "One abrupt interface between two stoichiometric slabs in vacuum, at 0 K, with the film strained to the substrate. Each crystal was relaxed beforehand in r²SCAN+rVV10 in VASP. The learned potential PET-MAD ranked its faces and endings, and with D3 chose the arrangement, and but for a ferromagnet set the film's thinning and inner displacements and each slab's far face, which DFT holds as they are. r²SCAN+rVV10 in our DFT code (PAW, 480 eV, dipole correction) relaxed up to 6 Å on each side of the interface, and the same atoms of each slab alone, for up to three pairs of endings. The values are those of the pair with the highest work of separation less what its two cuts cost in the potential. Band edges are those of the unstrained bulk crystals in HSE06, plus any spin–orbit shift from r²SCAN in VASP, lined up by the atoms' potentials in each slab's middle, and followed to the interface along any field there.", "check_against_measurements": {"summary": "The valence offsets were compared with published measurements on 103 pairs, whatever face was measured, and the conduction offsets on 40, many of them derived from measured gaps. They were 0.91 and 0.93 eV off (root mean square). Half of the valence offsets were within 0.38 eV, but 19 missed by over 1 eV, and the worst by 3.9 eV. Sorted afterwards, those with a face that is said to be made neutral by a partly filled plane, or with a warning of a field, did no better than predicting no change, and those with a gap of over 6 eV were about 1.2 eV off. The work and the dipole are unchecked. About a fifth of the library was added after this comparison: most of its magnets, ordered alloys and semimetals, every crystal of over 24 atoms, and those with Pr, Nd or a noble gas.", "properties": {"valence offset": {"bar": "missed, with a mean error in a change of 0.92 eV, against a bar of 0.35 and 1.76 for predicting no change", "least_change_taken_as_resolved": "0.95 eV"}, "conduction offset": {"bar": "missed, with a mean error in a change of 0.70 eV, against a bar of 0.35 and 1.42 for predicting no change", "least_change_taken_as_resolved": "0.95 eV"}}}, "known_limit": "Where a line on other endings gives only their values, their warnings weren't printed. Such an ending may have a field, charge in its bands, next to no gap or rearranged atoms, as about half of those in a test of junctions did. Our DFT code often warns that a k-mesh, which is shifted off Γ, lacks the crystal's symmetry. For 107 bulk crystals with that warning, the HSE06 gaps were within 0.1 eV of VASP's. Its effect on the slabs is untested.", "warnings": ["Nothing tests whether the two crystals would react, or whether this interface could be grown. Other faces, endings or oxygen contents can give very different values."], "substrate": {"formula": "CdS", "space_group": "F-43m", "lattice_lengths_A": [5.862, 5.862, 5.862], "face": "(110)", "cells_in_the_ending": 1, "outer_planes_before_relaxing": "CdS, CdS at 2.1 Å", "hse06_gap_eV": 2.11, "spin_orbit_coupling_included": true, "bare_ionisation_energy_eV": 6.69, "bare_electron_affinity_eV": 4.58}, "film": {"formula": "Ca3WO6", "space_group": "P2_1/c", "lattice_lengths_A": [5.518, 5.811, 9.664], "face": "(10-1)", "cells_in_the_ending": 1, "outer_planes_before_relaxing": "O₂, O at 0.5 Å, Ca₃W at 1.2 Å, O₂ at 2.0 Å", "hse06_gap_eV": 4.62, "spin_orbit_coupling_included": true, "bare_ionisation_energy_eV": 7.14, "bare_electron_affinity_eV": 2.52}, "fit": "1 cell of Ca₃WO₆(10-1) on 2 of CdS(110), with [010] along [001], in 48.6 Å² and 114 atoms; the film is strained by +4.0% and +0.9% in the plane and −1.7% along its normal", "values": {"valence_offset_eV": -1.36, "conduction_offset_eV": 1.15, "work_of_separation_J_per_m2": 1.11, "shortest_distance_across_A": 2.15, "interface_dipole_eV": -0.91, "alignment": "straddling (type I), with the lower conduction edge in CdS and the higher valence edge in CdS"}, "standard_errors": {}, "definitions": {"valence_offset_eV": "The film's valence edge less the substrate's.", "conduction_offset_eV": "The film's conduction edge less the substrate's.", "work_of_separation_J_per_m2": "The energy to part the interface into two relaxed slabs, with the film still strained.", "shortest_distance_across_A": "The shortest distance between an atom of the substrate and one of the film.", "interface_dipole_eV": "How far joining raises the film's levels against the substrate's, from where a common vacuum level puts them."}, "search": ["the learned potential PET-MAD, with D3's dispersion, relaxed 32 placings of 2 pairs of endings, and has a work of separation of 1.11 J/m² for this one", "CdS ends, before relaxing and in one cell of its face, in CdS, CdS at 2.1 Å", "Ca₃WO₆ ends, before relaxing and in one cell of its face, in O₂, O at 0.5 Å, Ca₃W at 1.2 Å, O₂ at 2.0 Å"], "other_endings": ["in the same DFT with Ca₃WO₆ ending in O, O₂ at 0.8 Å, Ca₃W at 1.6 Å, O₂ at 2.3 Å, which ranks 0.34 J/m² behind: valence offset −0.97 eV, conduction offset +1.54 eV, dipole −0.26 eV and work of separation 0.75 J/m²"], "bonding": "shortest distance across 2.15 Å (O–Cd, the film's atom first); contacts within 1.17 times their covalent radii and 0.7 Å of both atoms' shortest: O–Cd 4.1 per nm² at 2.15–2.31 Å, Ca–S 4.1 per nm² at 2.83–2.89 Å", "structure": {"cell_A": [[0.0, 5.862, 0.0], [-8.29, 0.0, 0.0], [0.0, 0.0, 53.76]], "symbols": "Cd S Cd S Cd S Cd S Cd S Cd S Cd S Cd S Cd S Cd S Cd S Cd S Cd S Cd S Cd S Cd S Cd S Cd S Cd S Cd S Cd S Cd S O O O Ca Ca W Ca O O O O O O Ca Ca W Ca O O O O O O Ca Ca W Ca O O O O O O Ca Ca W Ca O O O O O O Ca Ca W Ca O O O O O O Ca Ca W Ca O O O O O O Ca Ca W Ca O O O", "substrate_atoms": 44, "positions_from_the_learned_potential_A": [[-4.14, 0.44, 7.17], [-2.06, 1.59, 6.52], [-2.07, 2.96, 8.62], [-4.14, 4.42, 8.79], [-4.14, 0.05, 10.85], [-2.07, 1.51, 10.76], [-2.07, 2.93, 12.86], [-4.15, 4.4, 12.86], [-4.15, 0.0, 14.93], [-2.07, 1.47, 14.93], [-2.07, 2.93, 17.01], [-4.15, 4.4, 17.01], [-4.15, 0.0, 19.08], [-2.07, 1.47, 19.08], [-2.07, 2.93, 21.15], [-4.15, 4.4, 21.15], [-4.16, 0.03, 23.19], [-2.07, 1.46, 23.22], [-2.09, 2.97, 25.25], [-4.15, 4.42, 25.26], [-4.05, 0.13, 27.2], [-2.06, 1.69, 27.41], [-8.28, 0.44, 7.17], [-6.21, 1.59, 6.52], [-6.21, 2.96, 8.62], [-8.28, 4.42, 8.79], [-8.29, 0.05, 10.85], [-6.21, 1.51, 10.76], [-6.22, 2.93, 12.86], [0.0, 4.4, 12.86], [0.0, 0.0, 14.93], [-6.22, 1.47, 14.93], [-6.22, 2.93, 17.01], [0.0, 4.4, 17.01], [0.0, 0.0, 19.08], [-6.22, 1.47, 19.08], [-6.22, 2.93, 21.15], [0.0, 4.4, 21.15], [-8.26, 0.02, 23.2], [-6.21, 1.5, 23.25], [-6.18, 2.9, 25.39], [-8.26, 4.35, 25.22], [-0.06, 0.12, 27.08], [-6.2, 1.47, 27.45], [-7.85, 1.27, 47.2], [-4.41, 2.21, 47.24], [-2.09, 3.28, 46.45], [-5.95, 0.47, 46.45], [-7.98, 3.32, 46.44], [-3.91, 3.46, 46.07], [-1.53, 0.83, 46.39], [-5.81, 3.94, 45.8], [-3.62, 5.36, 45.89], [-0.27, 5.22, 45.07], [-3.76, 2.66, 44.45], [-0.37, 2.07, 44.52], [-6.29, 0.83, 44.19], [-1.69, 3.75, 43.68], [-3.95, 0.48, 43.62], [-8.1, 0.49, 43.62], [-6.01, 3.12, 43.47], [-1.68, 0.19, 43.01], [-7.54, 4.74, 42.66], [-4.43, 4.51, 42.41], [-7.73, 1.51, 42.03], [-4.59, 1.82, 41.8], [-2.16, 3.1, 41.5], [-6.12, 0.15, 41.0], [-8.12, 3.43, 40.89], [-3.98, 3.42, 40.89], [-1.84, 0.84, 40.78], [-5.8, 3.75, 40.27], [-3.37, 5.03, 39.98], [-0.23, 5.34, 39.74], [-3.57, 2.4, 39.32], [-0.43, 2.09, 39.08], [-6.29, 0.82, 38.79], [-1.96, 3.77, 38.29], [-3.97, 0.49, 38.18], [-8.11, 0.49, 38.18], [-5.96, 3.07, 38.07], [-1.64, 0.17, 37.56], [-7.49, 4.76, 37.27], [-4.36, 4.44, 37.03], [-7.7, 1.51, 36.61], [-4.55, 1.82, 36.37], [-2.13, 3.1, 36.08], [-6.09, 0.15, 35.58], [-8.09, 3.43, 35.46], [-3.95, 3.42, 35.46], [-1.8, 0.84, 35.35], [-5.76, 3.75, 34.85], [-3.34, 5.03, 34.56], [-0.19, 5.34, 34.32], [-3.48, 2.35, 33.95], [-0.33, 2.13, 33.66], [-6.26, 0.79, 33.3], [-1.88, 3.74, 32.87], [-3.99, 0.51, 32.77], [-8.12, 0.48, 32.73], [-6.28, 3.09, 32.64], [-1.68, 0.2, 32.21], [-7.65, 4.74, 31.83], [-4.15, 4.2, 31.93], [-7.71, 1.55, 31.21], [-4.31, 1.54, 30.57], [-2.13, 3.03, 30.58], [-6.38, 0.11, 29.97], [-8.22, 3.3, 29.74], [-4.01, 3.4, 30.31], [-1.97, 0.51, 29.96], [-5.84, 3.63, 30.01], [-3.61, 4.74, 29.1], [-0.11, 5.37, 29.14]], "relaxed_positions_A": [[-4.14, 0.44, 7.17], [-2.06, 1.59, 6.52], [-2.07, 2.96, 8.62], [-4.14, 4.42, 8.79], [-4.14, 0.05, 10.85], [-2.07, 1.51, 10.76], [-2.07, 2.93, 12.86], [-4.15, 4.4, 12.86], [-4.15, 0.0, 14.93], [-2.07, 1.47, 14.93], [-2.07, 2.93, 17.01], [-4.15, 4.4, 17.01], [-4.15, 0.0, 19.08], [-2.07, 1.47, 19.08], [-2.07, 2.93, 21.15], [-4.15, 4.4, 21.15], [-4.16, 0.02, 23.19], [-2.07, 1.46, 23.22], [-2.08, 2.97, 25.25], [-4.15, 4.42, 25.26], [-4.04, 0.13, 27.2], [-2.06, 1.71, 27.42], [-8.28, 0.44, 7.17], [-6.21, 1.59, 6.52], [-6.21, 2.96, 8.62], [-8.28, 4.42, 8.79], [-8.29, 0.05, 10.85], [-6.21, 1.51, 10.76], [-6.22, 2.93, 12.86], [0.0, 4.4, 12.86], [0.0, 0.0, 14.93], [-6.22, 1.47, 14.93], [-6.22, 2.93, 17.01], [0.0, 4.4, 17.01], [0.0, 0.0, 19.08], [-6.22, 1.47, 19.08], [-6.22, 2.93, 21.15], [0.0, 4.4, 21.15], [-8.26, 0.02, 23.19], [-6.21, 1.5, 23.24], [-6.18, 2.9, 25.38], [-8.26, 4.36, 25.22], [-0.06, 0.13, 27.09], [-6.18, 1.48, 27.46], [-7.85, 1.26, 47.21], [-4.41, 2.2, 47.25], [-2.09, 3.27, 46.46], [-5.95, 0.47, 46.46], [-7.98, 3.31, 46.44], [-3.92, 3.46, 46.07], [-1.53, 0.82, 46.4], [-5.81, 3.94, 45.8], [-3.62, 5.36, 45.89], [-0.27, 5.22, 45.08], [-3.76, 2.65, 44.45], [-0.37, 2.06, 44.53], [-6.29, 0.83, 44.2], [-1.69, 3.75, 43.69], [-3.95, 0.48, 43.63], [-8.1, 0.48, 43.62], [-6.01, 3.12, 43.48], [-1.68, 0.18, 43.01], [-7.54, 4.73, 42.67], [-4.43, 4.5, 42.42], [-7.74, 1.51, 42.04], [-4.59, 1.82, 41.8], [-2.16, 3.09, 41.51], [-6.12, 0.14, 41.01], [-8.13, 3.42, 40.9], [-3.98, 3.42, 40.89], [-1.84, 0.84, 40.78], [-5.8, 3.75, 40.28], [-3.37, 5.02, 39.99], [-0.23, 5.33, 39.75], [-3.57, 2.4, 39.33], [-0.43, 2.09, 39.09], [-6.29, 0.81, 38.79], [-1.97, 3.77, 38.29], [-3.97, 0.49, 38.19], [-8.11, 0.49, 38.18], [-5.96, 3.07, 38.07], [-1.64, 0.16, 37.57], [-7.49, 4.75, 37.28], [-4.36, 4.44, 37.04], [-7.7, 1.51, 36.61], [-4.55, 1.82, 36.38], [-2.13, 3.09, 36.08], [-6.09, 0.14, 35.58], [-8.09, 3.42, 35.47], [-3.95, 3.42, 35.47], [-1.8, 0.84, 35.36], [-5.76, 3.75, 34.86], [-3.34, 5.02, 34.56], [-0.19, 5.33, 34.33], [-3.48, 2.34, 33.95], [-0.34, 2.13, 33.67], [-6.26, 0.78, 33.31], [-1.9, 3.73, 32.88], [-3.99, 0.5, 32.78], [-8.13, 0.47, 32.74], [-6.28, 3.09, 32.64], [-1.68, 0.19, 32.22], [-7.65, 4.74, 31.83], [-4.16, 4.2, 31.92], [-7.72, 1.55, 31.21], [-4.31, 1.53, 30.58], [-2.14, 3.02, 30.6], [-6.38, 0.11, 29.99], [-8.22, 3.31, 29.75], [-4.01, 3.4, 30.31], [-1.97, 0.51, 29.98], [-5.84, 3.62, 30.01], [-3.61, 4.74, 29.1], [-0.12, 5.38, 29.15]], "largest_force_eV_per_A": 0.033}, "run_times": ["structure search with the learned potential PET-MAD and D3 (114 atoms): 356 s on 16 vCPUs (AMD EPYC).", "r²SCAN+rVV10 potentials and edges of a bulk crystal in our DFT code, 2 runs (2 to 20 atoms): 10 to 13 s each on 16 vCPUs (Intel Xeon).", "HSE06 band edges of a bulk crystal in our DFT code (2 atoms): 7 s on 16 vCPUs (Intel Xeon).", "HSE06 band edges of a bulk crystal in our DFT code (20 atoms): 14 s on 60 vCPUs (Intel Xeon).", "r²SCAN+rVV10 relaxation of a slab in our DFT code, 5 runs (44 to 114 atoms): 21 to 504 s each on 16 vCPUs (AMD EPYC, Intel Xeon).", "r²SCAN+rVV10 single point of a slab in our DFT code, 5 runs (44 to 114 atoms): 29 to 179 s each on 16 vCPUs (AMD EPYC, Intel Xeon)."]}